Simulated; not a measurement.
{"formula": "Zr3V2Ge3", "space_group": "P6_3/mcm", "property": "magnetic ordering temperature, exchange couplings and magnons", "method": {"name": "r²SCAN linear response, with a classical Monte Carlo", "program": "The DFT code and UppASD 6.0.2"}, "notes": ["The spins are turned slightly, with all the electrons free to relax, and the energy is mapped on E = −Σ J e·e over pairs of unit vectors, so a positive J favours parallel spins.", "The Curie–Weiss temperature is much rougher than an ordering temperature, and can have the wrong sign where couplings compete.", "A coupling's neighbours are the number of such pairs that an atom of its first site has, on average."], "caution": "Some of these results are doubtful; see the notes after them.", "values": {"neel_temperature_K": 896, "mean_field_temperature_K": 1340, "curie_weiss_temperature_K": -490, "model_keeps_the_order": true, "magnon_bandwidth_meV": 685, "fastest_magnon_speed_km_per_s": 170, "slowest_magnon_speed_km_per_s": 130, "mean_spins_with_what_they_induce_μB": {"V": 1.4}, "chief_couplings": [{"pair": "V–V", "distance_Å": 2.65, "neighbours": 2, "spins": "opposed", "J_meV": -95.2}, {"pair": "V–V", "distance_Å": 4.5, "neighbours": 3, "spins": "parallel", "J_meV": 32.5}, {"pair": "V–V", "distance_Å": 5.23, "neighbours": 6, "spins": "opposed", "J_meV": -3.2}, {"pair": "V–V", "distance_Å": 5.31, "neighbours": 2, "spins": "parallel", "J_meV": 15.7}, {"pair": "V–V", "distance_Å": 6.96, "neighbours": 6, "spins": "parallel", "J_meV": -2.5}, {"pair": "V–V", "distance_Å": 8.24, "neighbours": 12, "spins": "opposed", "J_meV": -1.9}]}, "structure": {"cell": {"a": 7.799, "c": 5.305}, "sites": [["Zr", "6g", 0.2522, 0, 0.25], ["V", "4d", "1/3", "2/3", 0], ["Ge", "6g", 0.6037, 0, 0.25]], "relaxed_in": "r²SCAN", "starting_structure": "a guess, made by putting other elements into a known structure and scaling its cell"}, "ground_state": {"method": "r²SCAN", "program": "dft", "energy_above_hull_meV_per_atom": 39, "magnetic_order": "antiferromagnetic"}, "notes_on_the_results": {"notes": ["The state that began with all its spins parallel has lost its moments, and lies 117 meV per spin above this order in r²SCAN, which is far less than parallel spins do in the model. So its spins don't follow the model, and none of these values can be relied on.", "In this calculation it is a metal.", "All of one atom's couplings add up to: V +345 meV. In such a sum each counts as positive where it favours this order. The model fades them out between 12 and 24 Å, and each sum is of the faded ones, though the chief couplings are given whole. In the model, parallel spins lie 236 meV per spin above this order, with the structure held.", "In the model this order is stable against every small turn, so no spiral, canting or other order lies lower.", "The magnons are from linear spin-wave theory without anisotropy. The higher magnons would be broadened by the electrons' spin flips.", "The response is on a k-mesh of 490 points, with a smearing of 0.1 eV.", "A metal's distant couplings converge slowly. In our test on 142 metals of up to 16 atoms, by the force theorem, a k-mesh 1.5 times as fine, with the couplings faded out by 36 Å, changed the mean-field temperature by a median 1%. It changed those stiffnesses and magnon speeds that we would give as values by a median 3%, and one in ten by over 14%, and it reversed the order's stability against small turns in 9 of the metals.", "The remaining notes are on the crystal's structure and ground state.", "Only some starts reach its moments, and DFT often gives such a metal moments that the real one lacks, so this one's may not be real."]}, "run_times": {"this_property": ["r²SCAN single point (16 atoms, 80 k-points, spin-polarised, light settings): 22 s on 4 vCPUs (Intel Xeon).", "r²SCAN single point with exchange couplings (16 atoms, 490 k-points, spin-polarised): 6.5 min on 16 vCPUs (Intel Xeon).", "UppASD, classical Heisenberg Monte Carlo temperature scan with the model's ground state and spin waves (4 spins and 1,668 couplings per cell, supercells of some thousands of spins): 6.8 min on 2 vCPUs (AMD EPYC).", "Together these used 2.0 vCPU-hours."]}}